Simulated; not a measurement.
{"formula": "TaNb12Pt3", "space_group": "Pmmm", "property": "orbital make-up of the electronic states", "method": {"name": "r²SCAN, with Löwdin's projections of the states", "program": "our DFT code", "known_error": "In our tests on 61 crystals, our DFT code and VASP agreed within 0.05 eV on a centre and 1 point on a share nine times in ten, but another choice of orbitals often changes a share by 10 to 60% of itself, and typically moves a centre by 0.1 eV, or by 0.3 for an early metal's d and 0.7 for a metal's p."}, "notes": ["Our DFT code projects the states on free atoms' orbitals, made orthogonal by Löwdin's method, and our own script averages over energy, so counts and shares are approximate.", "A shell's centre is the mean energy of the middle 80% of its filled states, over all its element's atoms, and its marks are the means around their 10% and 90% points. Its count includes its share of the bonds, so a formally empty shell has one too.", "Energies are from the Fermi level, and states are counted down to −12 eV, or −17 for Ta 5d and Nb 4d. A shell may have gaps between its marks, so its centre is a mean and needn't be a level. Weight in a distant band can pull a mark far out, and the centre too.", "Densities of states are of both spins, and are converged to about 5%, except beside narrow peaks and in dips. Those at the Fermi level are averaged over about 0.1 eV, so beside a steep edge they take in its tail.", "The rest of the states lies in shells that aren't named, such as most elements' outer s, or in no orbital, as between the atoms. Most metals' empty p shells aren't projected on, so their neighbours' counts and shares take in part of that weight.", "These states are calculated without spin–orbit coupling, which would split Pt 5d and Ta 5d."], "values": {"filled_shells": {"Ta 5d": {"electrons_per_atom": 3.9, "centre_eV": -1.9, "lower_mark_eV": -3.4, "upper_mark_eV": -0.4}, "Nb 4d": {"electrons_per_atom": 4.2, "centre_eV": -2.16, "lower_mark_eV": -4.7, "upper_mark_eV": -0.5}, "Pt 5d": {"electrons_per_atom": 8.7, "centre_eV": -4.31, "lower_mark_eV": -5.0, "upper_mark_eV": -2.2}}, "states_at_the_fermi_level_per_eV_per_atom": 0.94, "mean_states_per_eV_per_atom_in_ranges_from_the_fermi_level": {"−1.5 to 0 eV": 0.97, "−0.3 to 0 eV": 0.87, "0 to 0.3 eV": 0.98, "0 to 1.5 eV": 0.81}, "shares_at_the_fermi_level_percent": {"Nb 4d": 77, "Pt 5d": 9, "Ta 5d": 5, "the rest": 9}, "states_at_the_fermi_level_per_eV_per_atom_of_its_element": {"Ta 5d": 0.81, "Nb 4d": 0.97, "Pt 5d": 0.44}}, "structure": {"cell": {"a": 5.19, "b": 5.201, "c": 10.416}, "sites": [["Ta", "1a", 0, 0, 0], ["Nb", "2k", 0.2497, 0.5, 0], ["Nb", "2l", 0.2503, 0.5, 0.5], ["Nb", "2s", 0.5, 0, 0.1297], ["Nb", "2s", 0.5, 0, 0.3788], ["Nb", "4u", 0, 0.2491, 0.2504], ["Pt", "1c", 0, 0, 0.5], ["Pt", "2t", 0.5, 0.5, 0.2529]], "relaxed_in": "r²SCAN", "starting_structure": "a guess, made by putting other elements into another crystal's structure, and relaxing or resizing it with learned potentials"}, "ground_state": {"method": "r²SCAN", "program": "our DFT code", "energy_above_hull_meV_per_atom": 7, "magnetic_order": "none"}, "notes_on_the_results": {"notes": ["Within 1.5 eV of the Fermi level the density of states, per eV and atom and averaged over about 0.1 eV, is highest (1.25) at the lower end of that range. Within 1.5 eV of the Fermi level it is lowest (0.56) at +1.30 eV."]}, "run_times": {"this_property": ["Our DFT code, r²SCAN single point with density of states (16 atoms, 196 k-points, 1,183-point k-mesh for the density of states): 43 s on 16 vCPUs (AMD EPYC)."]}}